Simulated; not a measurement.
{"series": "Pairs of F on a site of O with a defect on a site of Hf in polar orthorhombic HfO2, at the charge -1", "what_changes": "the partner", "about": "These values are gathered from the members' own records, and the series may have further members that aren't given here. A pair of members is compared in the methods that have both. The methods disagree on it if two put it in opposite orders, each by more than any stated margin, and it's otherwise too close to tell if one is within that margin. Signs are counted likewise. A percentage is null where the mean size is within the margin. Agreement between methods doesn't show that they're right.", "quantities": [{"quantity": "the relaxation volume with the Fermi level tied to the valence band's edge, in Å³", "methods_and_checks": ["Plane-wave PAW DFT, from supercells' stresses, with each method on its own lattice. Against measurements, and as a share of their mean size, HSE06 missed the volumes of 12 dopants in Si, Ge, GaAs and diamond by 20% on average, the pressure shifts of 16 levels in Si, Ge, GaAs and InP by 19%, and the traceless dipoles of 6 defects in Si and diamond by 26%, with every clear sign right. Most of those levels' shifts are largely the band's own. No other host was checked, and so no oxide or nitride."], "members": [{"member": "Mg on a site of Hf", "HSE06": 1.0, "DD-r²SCAN": 0.8, "r²SCAN": 0.8}, {"member": "Si on a site of Hf", "HSE06": 9.4, "DD-r²SCAN": 9.4, "r²SCAN": 9.3}, {"member": "Sr on a site of Hf", "HSE06": 13.3, "DD-r²SCAN": 13.1, "r²SCAN": 13.3}, {"member": "Ti on a site of Hf", "HSE06": 2.8, "DD-r²SCAN": 3.0, "r²SCAN": 2.3}, {"member": "a vacancy of Hf", "HSE06": 4.9, "DD-r²SCAN": 4.7, "r²SCAN": 4.5}], "agreement": {"margin": 0.7, "all methods": {"on_each_member's_sign": {"agree": 5, "disagree": 0}, "on_each_pair's_order": {"agree": 10, "disagree": 0}}, "DD-r²SCAN against HSE06": {"on_each_member's_sign": {"agree": 5, "disagree": 0}, "on_each_pair's_order": {"agree": 10, "disagree": 0}, "mean_difference": -0.08, "mean_absolute_difference_as_percent_of_the_mean_size": 2.5, "mean_absolute_difference_in_changes_between_members_as_percent_of_their_mean_size": 3.2}, "r²SCAN against HSE06": {"on_each_member's_sign": {"agree": 5, "disagree": 0}, "on_each_pair's_order": {"agree": 10, "disagree": 0}, "mean_difference": -0.24, "mean_absolute_difference_as_percent_of_the_mean_size": 3.8, "mean_absolute_difference_in_changes_between_members_as_percent_of_their_mean_size": 4.2}}}]}